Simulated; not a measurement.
{"formula": "LiBi3O4At2", "space_group": "Amm2", "property": "band gap", "method": {"name": "HSE06, without phonons or spin–orbit coupling, but for the values that name the coupling", "program": "dft", "known_error": "In our tests on 56 compounds of Tl, Pb or Bi, HSE06 without spin–orbit coupling missed the measured gap by 0.5 eV on average, and was usually too wide."}, "notes": ["The change that spin–orbit coupling makes to the gap is from HSE06 made self-consistent with it.", "The gap with the coupling is the one to compare with measurement.", "In our tests on 16 gaps under 4 eV, HSE06 with the coupling was 0.2 eV narrower than measured on average, and it can be 1 eV narrower in an ionic crystal.", "Coordinates of k are in the reciprocal axes of the conventional cell.", "The remaining notes are on the crystal's structure and ground state.", "Nearly all the compounds of At from which the hull is built are copies of like elements' compounds, so a missing competing phase is likelier than usual.", "Spin–orbit coupling, left out unless a result names it, is strong in At. In our r²SCAN tests it raised four astatides' formation energies by 0.2 eV per At atom, lowered KAtF₄'s by as much, and narrowed the astatides' gaps by up to 0.9 eV.", "The ground state's two gaps alone don't show whether spin–orbit coupling has inverted the bands."], "caution": "Some of these results are doubtful; see the notes after them.", "values": {"band_gap_eV": 1.78, "gap_type": "indirect", "valence_top_at": "zone-boundary point k = (0.5, 0.5, 0.5)", "conduction_bottom_at": "zone-boundary point k = (0, 0, 1)", "least_direct_gap_eV": 2.37, "least_direct_gap_at": "zone-boundary point k = (0, 0, 1)", "band_gap_with_spin_orbit_eV": 0.94, "least_direct_gap_with_spin_orbit_eV": 0.99}, "structure": {"cell": {"a": 5.63, "b": 5.639, "c": 13.755}, "sites": [["Li", "2a", 0, 0, 0], ["Bi", "2a", 0, 0, 0.3775], ["Bi", "2b", 0.5, 0, 0.5401], ["Bi", "2b", 0.5, 0, 0.8797], ["O", "8f", 0.2539, 0.2453, 0.4585], ["At", "2a", 0, 0, 0.7183], ["At", "2b", 0.5, 0, 0.2076]], "relaxed_in": "r²SCAN", "starting_structure": "a guess, made by putting other elements into another crystal's structure, with its cell estimated from like compounds, by learned potentials and a fit to DFT's volumes"}, "ground_state": {"method": "r²SCAN", "program": "dft", "energy_above_hull_meV_per_atom": 0, "band_gap_eV": 1.45, "band_gap_with_spin_orbit_eV": 0.65, "magnetic_order": "none"}, "notes_on_the_results": {"notes": ["In so narrow a gap the coupling may have inverted the bands, which this calculation doesn't check."]}, "run_times": {"this_property": ["HSE06 single point with band energies, 3 runs (10 atoms): from 18 s (36 k-points, bands at 1 k-point) to 32 s (90 k-points, bands at 3 k-points) on 16 vCPUs (Intel Xeon), summing to 78 s.", "HSE06+SOC single point with band energies (10 atoms, 48 k-points, bands at 2 k-points): 5.4 min on 32 vCPUs (Intel Xeon).", "Together these used 3.2 vCPU-hours."]}}